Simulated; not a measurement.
{"formula": "FrRb2Au3", "space_group": "P4/mmm", "property": "band gap", "method": {"name": "HSE06, without phonons or spin–orbit coupling, but for the values that name the coupling", "program": "dft", "known_error": "In our tests on 27 semiconductors to which it gave under 1 eV, HSE06 missed the measured gap by 0.2 eV on average."}, "notes": ["The change that spin–orbit coupling makes to the gap is from HSE06 made self-consistent with it.", "The remaining notes are on the crystal's structure and ground state.", "Nearly all the compounds of Fr from which the hull is built are copies of like elements' compounds, so a missing competing phase is likelier than usual."], "values": {"band_gap_eV": 0.56, "gap_type": "indirect", "valence_top_at": "A", "conduction_bottom_at": "X", "least_direct_gap_eV": 1.8, "least_direct_gap_at": "A", "band_gap_with_spin_orbit_eV": 0.53, "least_direct_gap_with_spin_orbit_eV": 1.42}, "structure": {"cell": {"a": 4.187, "c": 12.474}, "sites": [["Fr", "1a", 0, 0, 0], ["Rb", "2g", 0, 0, 0.3396], ["Au", "1d", 0.5, 0.5, 0.5], ["Au", "2h", 0.5, 0.5, 0.183]], "relaxed_in": "r²SCAN", "starting_structure": "a guess, made by putting other elements into another crystal's structure, with its cell estimated from like compounds, by learned potentials and a fit to DFT's volumes"}, "ground_state": {"method": "r²SCAN", "program": "dft", "energy_above_hull_meV_per_atom": 21, "band_gap_eV": 0.76, "band_gap_with_spin_orbit_eV": 0.73, "magnetic_order": "none"}, "run_times": {"this_property": ["HSE06 single point with band energies (6 atoms, 147 k-points, bands at 4 k-points): 56 s on 32 vCPUs (Intel Xeon).", "HSE06 single point with band energies (6 atoms, 16 k-points, bands at 1 k-point): 11 s on 16 vCPUs (Intel Xeon).", "HSE06+SOC single point with band energies (6 atoms, 16 k-points, bands at 1 k-point): 3.1 min on 32 vCPUs (Intel Xeon).", "Together these used 2.2 vCPU-hours."]}}